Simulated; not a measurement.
{"material": "P6₃/mmc PtSb(10-10) on Pnma SrIn₂O₄(100)", "family": "metals on semiconductors and insulators", "design": {"substrate": "SrIn2O4", "film": "PtSb", "fit": 1}, "method": "One abrupt interface between two stoichiometric slabs in vacuum, at 0 K, with the film strained to the substrate. Indices are on the axes of each space group's standard setting. Each crystal was relaxed beforehand in r²SCAN+rVV10 in VASP. The learned potential PET-MAD ranked its faces and endings, and with D3 chose the arrangement, and but for magnetic metals and some other magnets set the film's thinning and inner displacements and each slab's far face, which DFT holds as they are. r²SCAN+rVV10 in our DFT code (PAW, 480 eV, dipole correction) relaxed up to 6 Å on each side of the interface, and the same atoms of each slab alone, for up to three pairs of endings. The values are those of the pair with the highest work of separation less the cost of its two cuts, which is the potential's less what the bare slabs gain in DFT. Band edges are those of the unstrained bulk crystals in HSE06, plus any spin–orbit shift from r²SCAN in VASP, lined up by the atoms' potentials in each slab's middle, and followed to the interface along any field there.", "check_against_measurements": {"summary": "The barriers were compared with published measurements on 249 pairs, whatever face was measured and with a pair's two barriers related by its measured gap, and were 0.45 eV off for electrons and 0.53 for holes (root mean square), with the largest misses on wide gaps. Their differences between two substrates under one metal beat predicting none, though for electrons only narrowly without the gaps of over 5 eV, but those between two metals on one substrate didn't: they were 0.44 eV off against 0.38, though 70% of those measured at 0.2 eV or more had the right sign. The works were compared with those of 62 pairs, mostly from liquid drops on ceramics or glass and then raised by 28% (the median by which the solid metals' calculated surface energies exceed their liquids' measured surface tensions), and were 0.76 J/m² too high on average, most of all on nitrides, SiC and diamond, and their differences were worse than predicting none (1.04 against 0.54 J/m²). The dipole is unchecked. Where two metals' barriers were calculated to differ by 0.65 eV or more, the measured difference was typically a third of that, so a ranking of metals is the calculation's, and may not hold in real contacts. The 25 electron barriers that were calculated at 0.6 eV or less, with 1.5 eV or more for holes, were 0.5 eV too low on average. About a fifth of the library was added after this comparison: most of its magnets, ordered alloys and semimetals, every crystal of over 24 atoms, and those with Pr, Nd or a noble gas. Eleven electron barriers with those metals, seven of them Cr's, were then 0.77 eV off, or 0.43 without Cr on BN, which was 2.2 eV too low. Three more were stopped unfinished.", "properties": {"electron barrier": {"bar": "missed, with an error in a change of substrate of 0.63 eV, against a bar of 0.40 and 1.31 for predicting no change", "least_change_taken_as_resolved": "0.65 eV"}, "hole barrier": {"bar": "missed, with an error in a change of substrate of 0.80 eV, against a bar of 0.40 and 1.71 for predicting no change", "least_change_taken_as_resolved": "0.8 eV"}}, "failed": {"a barrier's change between two metals on one substrate": "an error of 0.44 eV, against a bar of 0.40 and 0.38 for predicting no change", "work of separation": "an error in a change of 1.04 J/m², against a bar of 0.45 and 0.54 for predicting no change"}}, "known_limit": "Against measurements of liquid metals on crystals with a gap, this method's works of separation did worse than predicting no change. They are those of ideal, clean faces, and can be many times the measured ones, above all on diamond, SiC and nitrides.", "warnings": ["Only those faces of SrIn₂O₄ that have small cells were tried, so it may have one of lower energy.", "Nothing tests how far the two crystals would react in time, or whether this interface could be grown. Other faces, endings or oxygen contents can give very different values."], "caution": "Some of these results are doubtful; see the notes after them.", "substrate": {"formula": "SrIn2O4", "space_group": "Pnma", "lattice_lengths_A": [9.829, 3.275, 11.516], "face": "(100)", "cells_in_the_ending": 1, "outer_planes_before_relaxing": "O, In₂O at 0.4 Å, O at 1.0 Å, O at 1.4 Å", "on_the_relaxed_bare_face": "each element's outermost atom lies at a depth of 0.0 Å for O, 0.4 Å for In and 3.5 Å for Sr", "hse06_gap_eV": 3.49, "r2scan_rvv10_gap_without_spin_orbit_coupling_eV": 2.58, "spin_orbit_coupling_included": true, "bare_ionisation_energy_eV": 7.34, "bare_electron_affinity_eV": 3.86}, "film": {"formula": "PtSb", "space_group": "P6_3/mmc", "lattice_lengths_A": [4.16, 4.16, 5.52], "face": "(10-10)", "cells_in_the_ending": 1, "outer_planes_before_relaxing": "Sb, Pt₂ at 1.2 Å, Sb at 2.4 Å", "on_the_relaxed_bare_face": "each element's outermost atom lies at a depth of 0.0 Å for Sb and 1.3 Å for Pt", "note": "The lattice lengths are the unstrained crystal's, and the bare levels the strained film's.", "bare_work_function_eV": 4.65}, "fit": "5 cells of PtSb(10-10) on 3 of SrIn₂O₄(100), with [2-423] along [010], in 113.1 Å² and 248 atoms; the film is strained by +2.4% and −3.8% in the plane and +1.0% along its normal", "values": {"electron_barrier_eV": 0.69, "hole_barrier_eV": 2.8, "work_of_separation_J_per_m2": 1.13, "shortest_distance_across_A": 2.04, "interface_dipole_eV": 0.11}, "standard_errors": {}, "definitions": {"electron_barrier_eV": "The substrate's conduction edge less the Fermi level.", "hole_barrier_eV": "The Fermi level less the substrate's valence edge.", "work_of_separation_J_per_m2": "The energy to part the interface into two relaxed slabs, with the film still strained.", "shortest_distance_across_A": "The shortest distance between an atom of the substrate and one of the film.", "interface_dipole_eV": "How far joining raises the film's levels against the substrate's, from where a common vacuum level puts them."}, "search": ["the learned potential PET-MAD, with D3's dispersion, relaxed 30 placings of 3 pairs of endings, and has a work of separation of 1.10 J/m² for this one", "SrIn₂O₄ ends, before relaxing and in one cell of its face, in O, In₂O at 0.4 Å, O at 1.0 Å, O at 1.4 Å", "PtSb ends, before relaxing and in one cell of its face, in Sb, Pt₂ at 1.2 Å, Sb at 2.4 Å"], "other_endings": ["in the same DFT with SrIn₂O₄ ending in O, Sr₂ at 0.4 Å, O at 0.8 Å, O at 1.7 Å, which ranks 0.15 J/m² behind: electron barrier 0.40 eV, hole barrier 3.08 eV, dipole +2.64 eV and work of separation 0.98 J/m², with a bare ionisation energy of 5.09 eV for SrIn₂O₄ and Sb–O nearest across (its joined cell's furthest atom, of Sr, moved 1.49 Å; less sure, for a field in a slab, states deep in a bare slab's gap and a rearranged joined cell)", "in the same DFT with SrIn₂O₄ ending in Sr, O at 0.4 Å, O at 1.2 Å, In₂O at 1.6 Å (the cut goes through a plane of Sr₂, and leaves it partly filled, with Sr), which ranks 0.46 J/m² behind: electron barrier 1.33 eV, hole barrier 2.16 eV, dipole +1.35 eV and work of separation 0.54 J/m², with a bare ionisation energy of 5.46 eV for SrIn₂O₄ and Sb–O nearest across (its joined cell's furthest atom, of Sb, moved 0.61 Å)"], "bonding": "shortest distance across 2.04 Å (Sb–O, the film's atom first); contacts within 1.17 times their covalent radii and 0.7 Å of both atoms' shortest: Sb–O 4.4 per nm² at 2.04–2.11 Å, Pt–In 4.4 per nm² at 2.64–2.85 Å, Sb–In 1.8 per nm² at 2.84–3.13 Å", "structure": {"cell_A": [[-9.824, 0.0, 0.0], [-3.275, -11.516, 0.0], [0.0, 0.0, 48.0]], "symbols": "O Sr Sr O O In O In O O In O In O O Sr Sr O O In O In O O In O In O O Sr Sr O O In O In O O In O In O O Sr Sr O O In O In O O In O In O O Sr Sr O O In O In O O In O In O O Sr Sr O O In O In O O In O In O O Sr Sr O O In O In O O In O In O O Sr Sr O O In O In O O In O In O O Sr Sr O O In O In O O In O In O O Sr Sr O O In O In O O In O In O O Sr Sr O O In O In O O In O In O O Sr Sr O O In O In O O In O In O Sb Pt Pt Sb Sb Pt Pt Sb Sb Pt Pt Sb Sb Pt Pt Sb Sb Pt Pt Sb Sb Pt Pt Sb Sb Pt Pt Sb Sb Pt Pt Sb Sb Pt Pt Sb Sb Pt Pt Sb Sb Pt Pt Sb Sb Pt Pt Sb Sb Pt Pt Sb Sb Pt Pt Sb Sb Pt Pt Sb Sb Pt Pt Sb Sb Pt Pt Sb Sb Pt Pt Sb Sb Pt Pt Sb Sb Pt Pt Sb", "substrate_atoms": 168, "positions_from_the_learned_potential_A": [[-7.37, -3.68, 7.29], [-9.01, -2.12, 7.5], [-7.37, -7.63, 7.79], [-9.01, -9.46, 8.02], [-9.01, -6.11, 8.75], [-7.37, -4.55, 9.15], [-7.37, -0.88, 9.08], [-7.37, -10.27, 9.28], [-9.01, -3.3, 9.88], [-7.37, -8.28, 10.25], [-9.01, -1.3, 10.64], [-9.01, -10.69, 10.76], [-9.01, -6.99, 10.8], [-7.37, -5.53, 11.14], [-7.37, -1.89, 12.01], [-9.01, -4.0, 12.37], [-7.37, -9.76, 12.48], [-9.01, -7.68, 12.85], [-9.01, -11.28, 13.69], [-7.37, -1.22, 14.09], [-7.37, -4.9, 14.09], [-7.37, -7.04, 14.2], [-9.01, -2.5, 14.66], [-7.37, -9.01, 15.1], [-9.01, -4.48, 15.57], [-9.01, -6.62, 15.68], [-9.01, -10.29, 15.68], [-7.37, -0.24, 16.08], [-7.37, -3.83, 16.92], [-9.01, -1.76, 17.28], [-7.37, -7.52, 17.4], [-9.01, -9.59, 17.77], [-9.01, -6.0, 18.61], [-7.37, -4.53, 19.0], [-7.37, -0.86, 19.01], [-7.37, -10.24, 19.11], [-9.01, -3.25, 19.58], [-7.37, -8.26, 20.02], [-9.01, -1.28, 20.49], [-9.01, -10.66, 20.59], [-9.01, -6.98, 20.6], [-7.38, -5.52, 21.0], [-7.37, -1.94, 21.79], [-9.03, -3.97, 22.15], [-7.34, -9.81, 22.27], [-9.06, -7.66, 22.7], [-9.0, -11.33, 23.48], [-7.36, -1.27, 23.87], [-7.39, -4.85, 23.88], [-7.4, -7.02, 23.88], [-9.0, -2.53, 24.32], [-7.32, -9.09, 24.76], [-8.93, -4.38, 25.33], [-8.78, -6.69, 25.55], [-8.93, -10.24, 25.29], [-10.54, -11.5, 25.97], [-4.09, -3.68, 7.29], [-5.73, -2.12, 7.5], [-4.09, -7.63, 7.79], [-5.73, -9.46, 8.02], [-5.73, -6.11, 8.75], [-4.09, -4.55, 9.15], [-4.09, -0.88, 9.08], [-4.09, -10.27, 9.28], [-5.73, -3.3, 9.88], [-4.09, -8.28, 10.25], [-5.73, -1.3, 10.64], [-5.73, -10.69, 10.76], [-5.73, -6.99, 10.8], [-4.09, -5.53, 11.14], [-4.09, -1.89, 12.01], [-5.73, -4.0, 12.37], [-4.09, -9.76, 12.48], [-5.73, -7.68, 12.85], [-5.73, -11.28, 13.69], [-4.09, -1.22, 14.09], [-4.09, -4.9, 14.09], [-4.09, -7.04, 14.2], [-5.73, -2.5, 14.66], [-4.09, -9.01, 15.1], [-5.73, -4.48, 15.57], [-5.73, -6.62, 15.68], [-5.73, -10.29, 15.68], [-4.09, -0.24, 16.08], [-4.09, -3.83, 16.92], [-5.73, -1.76, 17.28], [-4.09, -7.52, 17.4], [-5.73, -9.59, 17.77], [-5.73, -6.0, 18.61], [-4.09, -4.53, 19.0], [-4.09, -0.86, 19.01], [-4.09, -10.24, 19.11], [-5.73, -3.25, 19.58], [-4.09, -8.26, 20.02], [-5.73, -1.28, 20.49], [-5.73, -10.66, 20.59], [-5.73, -6.98, 20.6], [-4.09, -5.52, 21.01], [-4.09, -1.93, 21.81], [-5.73, -4.0, 22.17], [-4.09, -9.8, 22.29], [-5.74, -7.66, 22.66], [-5.74, -11.31, 23.57], [-4.05, -1.3, 23.89], [-4.15, -4.93, 24.02], [-4.14, -7.03, 24.03], [-5.74, -2.52, 24.31], [-4.11, -9.04, 24.7], [-5.8, -4.32, 25.43], [-5.97, -6.58, 25.49], [-5.68, -10.23, 25.59], [-4.04, -0.29, 25.87], [-10.64, -3.68, 7.29], [-2.46, -2.12, 7.5], [-10.64, -7.63, 7.79], [-12.28, -9.46, 8.02], [-2.46, -6.11, 8.75], [-10.64, -4.55, 9.15], [-0.82, -0.88, 9.08], [-10.64, -10.27, 9.28], [-2.46, -3.3, 9.88], [-10.64, -8.28, 10.25], [-2.46, -1.3, 10.64], [-12.28, -10.69, 10.76], [-2.46, -6.99, 10.8], [-10.64, -5.53, 11.14], [-0.82, -1.89, 12.01], [-2.46, -4.0, 12.37], [-10.64, -9.76, 12.48], [-2.46, -7.68, 12.85], [-12.28, -11.28, 13.69], [-0.82, -1.22, 14.09], [-10.64, -4.9, 14.09], [-10.64, -7.04, 14.2], [-2.46, -2.5, 14.66], [-10.64, -9.01, 15.1], [-2.46, -4.48, 15.57], [-2.46, -6.62, 15.68], [-12.28, -10.29, 15.68], [-0.82, -0.24, 16.08], [-10.64, -3.83, 16.92], [-2.46, -1.76, 17.28], [-10.64, -7.52, 17.4], [-12.28, -9.59, 17.77], [-2.46, -6.0, 18.61], [-10.64, -4.53, 19.0], [-0.82, -0.86, 19.01], [-10.64, -10.24, 19.11], [-2.46, -3.25, 19.58], [-10.64, -8.26, 20.02], [-2.46, -1.28, 20.49], [-12.28, -10.66, 20.59], [-2.46, -6.98, 20.6], [-10.64, -5.51, 21.0], [-0.82, -1.89, 21.85], [-2.45, -4.04, 22.26], [-10.64, -9.71, 22.26], [-2.45, -7.6, 22.72], [-12.21, -11.32, 23.51], [-0.84, -1.24, 24.03], [-10.7, -5.0, 24.18], [-10.68, -7.09, 24.24], [-2.44, -2.61, 24.37], [-10.64, -9.09, 24.81], [-2.59, -4.42, 25.58], [-2.64, -6.73, 25.65], [-12.31, -10.29, 25.38], [-0.78, -0.08, 25.91], [-7.07, -9.74, 40.71], [-4.63, -9.75, 39.43], [-2.97, -0.51, 39.43], [-2.16, -2.83, 38.33], [-5.43, -10.89, 37.11], [-12.8, -10.88, 35.91], [-1.34, -1.68, 35.91], [-3.8, -1.67, 34.67], [-7.07, -9.73, 33.53], [-4.64, -9.72, 32.27], [-2.96, -0.54, 32.32], [-2.17, -2.83, 31.03], [-5.36, -10.83, 29.87], [-5.81, -8.85, 28.04], [-7.79, -10.66, 28.82], [-3.72, -1.36, 27.6], [-7.07, -2.83, 40.71], [-4.63, -2.84, 39.43], [-6.25, -5.11, 39.43], [-5.44, -7.43, 38.33], [-5.43, -3.98, 37.11], [-2.98, -3.97, 35.91], [-4.62, -6.28, 35.91], [-7.07, -6.28, 34.67], [-7.07, -2.82, 33.53], [-4.59, -2.85, 32.24], [-6.25, -5.15, 32.37], [-5.45, -7.46, 31.01], [-5.6, -4.17, 29.96], [-6.33, -1.97, 28.79], [-7.48, -4.37, 27.7], [-7.3, -6.88, 27.05], [-10.35, -7.43, 40.71], [-7.9, -7.45, 39.43], [-9.52, -9.72, 39.43], [-5.44, -0.52, 38.33], [-8.71, -8.58, 37.11], [-6.25, -8.58, 35.91], [-7.89, -10.89, 35.91], [-10.35, -10.89, 34.67], [-10.35, -7.43, 33.53], [-7.88, -7.42, 32.3], [-9.53, -9.73, 32.32], [-5.41, -0.53, 31.05], [-8.7, -8.48, 29.96], [-9.58, -6.21, 28.87], [-11.16, -8.54, 28.83], [-10.3, -11.11, 27.96], [-0.52, -0.52, 40.71], [-7.9, -0.54, 39.43], [-9.52, -2.81, 39.43], [-8.71, -5.13, 38.33], [-8.71, -1.67, 37.11], [-6.25, -1.67, 35.91], [-7.89, -3.98, 35.91], [-10.35, -3.98, 34.67], [-0.52, -0.52, 33.53], [-7.89, -0.51, 32.27], [-9.54, -2.82, 32.29], [-8.68, -5.09, 31.06], [-8.69, -1.71, 29.92], [-12.75, -10.85, 28.84], [-1.27, -1.66, 28.81], [-10.32, -3.94, 27.75], [-3.8, -5.13, 40.71], [-11.18, -5.15, 39.43], [-2.97, -7.42, 39.43], [-11.99, -9.74, 38.33], [-2.16, -6.28, 37.11], [-9.53, -6.27, 35.91], [-11.17, -8.59, 35.91], [-3.8, -8.58, 34.67], [-3.8, -5.13, 33.53], [-11.15, -5.13, 32.3], [-3.0, -7.4, 32.27], [-11.97, -9.69, 31.12], [-2.25, -6.21, 29.88], [-4.31, -3.83, 27.55], [-4.69, -6.29, 28.72], [-3.34, -7.96, 27.22]], "relaxed_positions_A": [[-7.37, -3.68, 7.29], [-9.01, -2.12, 7.5], [-7.37, -7.63, 7.79], [-9.01, -9.46, 8.02], [-9.01, -6.11, 8.75], [-7.37, -4.55, 9.15], [-7.37, -0.88, 9.08], [-7.37, -10.27, 9.28], [-9.01, -3.3, 9.88], [-7.37, -8.28, 10.25], [-9.01, -1.3, 10.64], [-9.01, -10.69, 10.76], [-9.01, -6.99, 10.8], [-7.37, -5.53, 11.14], [-7.37, -1.89, 12.01], [-9.01, -4.0, 12.37], [-7.37, -9.76, 12.48], [-9.01, -7.68, 12.85], [-9.01, -11.28, 13.69], [-7.37, -1.22, 14.09], [-7.37, -4.9, 14.09], [-7.37, -7.04, 14.2], [-9.01, -2.5, 14.66], [-7.37, -9.01, 15.1], [-9.01, -4.48, 15.57], [-9.01, -6.62, 15.68], [-9.01, -10.29, 15.68], [-7.37, -0.24, 16.08], [-7.37, -3.83, 16.92], [-9.01, -1.76, 17.28], [-7.37, -7.52, 17.4], [-9.01, -9.59, 17.77], [-9.01, -6.0, 18.61], [-7.37, -4.53, 19.0], [-7.37, -0.86, 19.01], [-7.37, -10.24, 19.11], [-9.01, -3.25, 19.58], [-7.37, -8.26, 20.02], [-9.01, -1.28, 20.49], [-9.01, -10.66, 20.59], [-9.01, -6.98, 20.6], [-7.38, -5.53, 21.0], [-7.37, -1.94, 21.78], [-9.03, -3.98, 22.15], [-7.35, -9.81, 22.28], [-9.07, -7.66, 22.7], [-9.0, -11.32, 23.49], [-7.37, -1.27, 23.87], [-7.4, -4.86, 23.86], [-7.4, -7.02, 23.88], [-9.01, -2.54, 24.3], [-7.33, -9.08, 24.75], [-8.91, -4.38, 25.33], [-8.79, -6.68, 25.55], [-8.93, -10.23, 25.31], [-10.55, -11.57, 25.94], [-4.09, -3.68, 7.29], [-5.73, -2.12, 7.5], [-4.09, -7.63, 7.79], [-5.73, -9.46, 8.02], [-5.73, -6.11, 8.75], [-4.09, -4.55, 9.15], [-4.09, -0.88, 9.08], [-4.09, -10.27, 9.28], [-5.73, -3.3, 9.88], [-4.09, -8.28, 10.25], [-5.73, -1.3, 10.64], [-5.73, -10.69, 10.76], [-5.73, -6.99, 10.8], [-4.09, -5.53, 11.14], [-4.09, -1.89, 12.01], [-5.73, -4.0, 12.37], [-4.09, -9.76, 12.48], [-5.73, -7.68, 12.85], [-5.73, -11.28, 13.69], [-4.09, -1.22, 14.09], [-4.09, -4.9, 14.09], [-4.09, -7.04, 14.2], [-5.73, -2.5, 14.66], [-4.09, -9.01, 15.1], [-5.73, -4.48, 15.57], [-5.73, -6.62, 15.68], [-5.73, -10.29, 15.68], [-4.09, -0.24, 16.08], [-4.09, -3.83, 16.92], [-5.73, -1.76, 17.28], [-4.09, -7.52, 17.4], [-5.73, -9.59, 17.77], [-5.73, -6.0, 18.61], [-4.09, -4.53, 19.0], [-4.09, -0.86, 19.01], [-4.09, -10.24, 19.11], [-5.73, -3.25, 19.58], [-4.09, -8.26, 20.02], [-5.73, -1.28, 20.49], [-5.73, -10.66, 20.59], [-5.73, -6.98, 20.6], [-4.09, -5.52, 21.0], [-4.09, -1.94, 21.8], [-5.73, -4.0, 22.16], [-4.1, -9.8, 22.3], [-5.74, -7.66, 22.65], [-5.75, -11.3, 23.55], [-4.06, -1.29, 23.89], [-4.14, -4.93, 24.0], [-4.14, -7.04, 24.04], [-5.74, -2.53, 24.28], [-4.1, -9.03, 24.72], [-5.79, -4.33, 25.41], [-5.98, -6.57, 25.48], [-5.69, -10.21, 25.58], [-4.05, -0.28, 25.87], [-10.64, -3.68, 7.29], [-2.46, -2.12, 7.5], [-10.64, -7.63, 7.79], [-12.28, -9.46, 8.02], [-2.46, -6.11, 8.75], [-10.64, -4.55, 9.15], [-0.82, -0.88, 9.08], [-10.64, -10.27, 9.28], [-2.46, -3.3, 9.88], [-10.64, -8.28, 10.25], [-2.46, -1.3, 10.64], [-12.28, -10.69, 10.76], [-2.46, -6.99, 10.8], [-10.64, -5.53, 11.14], [-0.82, -1.89, 12.01], [-2.46, -4.0, 12.37], [-10.64, -9.76, 12.48], [-2.46, -7.68, 12.85], [-12.28, -11.28, 13.69], [-0.82, -1.22, 14.09], [-10.64, -4.9, 14.09], [-10.64, -7.04, 14.2], [-2.46, -2.5, 14.66], [-10.64, -9.01, 15.1], [-2.46, -4.48, 15.57], [-2.46, -6.62, 15.68], [-12.28, -10.29, 15.68], [-0.82, -0.24, 16.08], [-10.64, -3.83, 16.92], [-2.46, -1.76, 17.28], [-10.64, -7.52, 17.4], [-12.28, -9.59, 17.77], [-2.46, -6.0, 18.61], [-10.64, -4.53, 19.0], [-0.82, -0.86, 19.01], [-10.64, -10.24, 19.11], [-2.46, -3.25, 19.58], [-10.64, -8.26, 20.02], [-2.46, -1.28, 20.49], [-12.28, -10.66, 20.59], [-2.46, -6.98, 20.6], [-10.64, -5.51, 21.0], [-0.82, -1.9, 21.84], [-2.45, -4.04, 22.26], [-10.65, -9.71, 22.27], [-2.44, -7.6, 22.73], [-12.22, -11.32, 23.5], [-0.85, -1.24, 24.01], [-10.69, -4.99, 24.19], [-10.68, -7.09, 24.27], [-2.45, -2.61, 24.36], [-10.65, -9.09, 24.83], [-2.6, -4.4, 25.58], [-2.65, -6.73, 25.68], [-12.32, -10.32, 25.38], [-0.81, -0.09, 25.87], [-7.07, -9.73, 40.71], [-4.62, -9.74, 39.43], [-2.97, -0.5, 39.42], [-2.16, -2.82, 38.33], [-5.43, -10.88, 37.11], [-12.8, -10.87, 35.91], [-1.34, -1.67, 35.91], [-3.79, -1.66, 34.67], [-7.07, -9.72, 33.53], [-4.63, -9.73, 32.28], [-2.95, -0.55, 32.3], [-2.19, -2.85, 31.0], [-5.33, -10.79, 29.86], [-5.81, -8.82, 28.05], [-7.76, -10.65, 28.81], [-3.69, -1.37, 27.57], [-7.07, -2.82, 40.71], [-4.62, -2.83, 39.43], [-6.24, -5.1, 39.42], [-5.43, -7.42, 38.33], [-5.43, -3.97, 37.11], [-2.97, -3.96, 35.91], [-4.62, -6.27, 35.91], [-7.07, -6.27, 34.67], [-7.07, -2.81, 33.53], [-4.58, -2.83, 32.26], [-6.26, -5.15, 32.35], [-5.49, -7.5, 30.97], [-5.48, -4.14, 30.01], [-6.3, -1.98, 28.81], [-7.42, -4.38, 27.71], [-7.31, -6.88, 27.04], [-10.34, -7.42, 40.71], [-7.9, -7.44, 39.43], [-9.52, -9.71, 39.42], [-5.43, -0.51, 38.33], [-8.71, -8.57, 37.11], [-6.25, -8.57, 35.91], [-7.89, -10.88, 35.91], [-10.34, -10.87, 34.67], [-10.34, -7.42, 33.53], [-7.89, -7.43, 32.3], [-9.55, -9.72, 32.3], [-5.39, -0.5, 31.03], [-8.71, -8.47, 29.96], [-9.58, -6.16, 28.88], [-11.15, -8.51, 28.85], [-10.26, -11.15, 27.92], [-0.52, -0.51, 40.71], [-7.9, -0.53, 39.43], [-9.52, -2.8, 39.42], [-8.71, -5.12, 38.33], [-8.71, -1.66, 37.11], [-6.25, -1.66, 35.91], [-7.89, -3.97, 35.91], [-10.34, -3.97, 34.67], [-0.52, -0.51, 33.53], [-7.88, -0.51, 32.26], [-9.56, -2.8, 32.29], [-8.66, -5.08, 31.08], [-8.65, -1.7, 29.93], [-12.67, -10.85, 28.85], [-1.26, -1.62, 28.83], [-10.26, -3.88, 27.78], [-3.79, -5.12, 40.71], [-11.17, -5.14, 39.43], [-2.97, -7.4, 39.42], [-11.98, -9.72, 38.33], [-2.16, -6.27, 37.11], [-9.52, -6.26, 35.91], [-11.16, -8.58, 35.91], [-3.79, -8.57, 34.67], [-3.79, -5.12, 33.53], [-11.13, -5.14, 32.3], [-3.03, -7.38, 32.27], [-11.97, -9.67, 31.13], [-2.24, -6.2, 29.88], [-4.34, -3.82, 27.55], [-4.66, -6.27, 28.75], [-3.35, -7.96, 27.23]], "largest_force_eV_per_A": 0.038}, "notes_on_the_results": {"warnings": ["The joined cell has rearranged, moving an atom of Pt in PtSb by 1.8 Å, and another search could end elsewhere."]}, "run_times": ["structure search with the learned potential PET-MAD and D3 (248 atoms): 938 s on 16 vCPUs (AMD EPYC).", "r²SCAN+rVV10 potentials and edges of a bulk crystal in our DFT code (28 atoms): 10 s on 16 vCPUs (AMD EPYC).", "HSE06 band edges of a bulk crystal in our DFT code (28 atoms): 8 s on 60 vCPUs (AMD EPYC).", "r²SCAN+rVV10 relaxation of a slab in our DFT code, 7 runs (80 to 248 atoms): 80 to 1,268 s each on 16 vCPUs (AMD EPYC, Intel Xeon).", "r²SCAN+rVV10 single point of a slab in our DFT code, 4 runs (168 to 248 atoms): 201 to 1,144 s each on 60 vCPUs (AMD EPYC, Intel Xeon).", "r²SCAN+rVV10 single point of a slab in our DFT code, 3 runs (80 to 168 atoms): 110 to 287 s each on 16 vCPUs (AMD EPYC)."]}